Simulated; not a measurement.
{"series": "The ideal strength of B2 RuSi in tension along [1 0 0], by pressure", "what_changes": "the hydrostatic pressure", "about": "These values are gathered from the members' own records, and the series may have further members that aren't given here. A pair of members is compared in the methods that have both. The methods disagree on it if two put it in opposite orders, each by more than any stated margin, and it's otherwise too close to tell if one is within that margin. Signs are counted likewise. A percentage is null where the mean size is within the margin. Agreement between methods doesn't show that they're right.", "quantities": [{"quantity": "the peak stress, in GPa", "methods_and_checks": [{"for": ["-2 GPa", "4 GPa", "8 GPa"], "about": "The ideal strength is the first peak of the true stress against the engineering strain, along a path that keeps the cell's periodicity and the symmetry that the load leaves. It is an upper bound for a crystal with no defects, and real ones usually fail far below it. Each functional followed its own path in VASP 6.6.1 (a patched build). Values of this sort haven't been checked against measurements."}, {"for": ["0 GPa"], "about": "The ideal strength is the first peak of the true stress against the engineering strain, along a path that keeps the cell's periodicity and the symmetry that the load leaves. It is an upper bound for a crystal with no defects, and real ones usually fail far below it. Each functional followed its own path in VASP 6.6.1 (a patched build). On the cases calculated so far, the main method missed its check against published measurements, most of them taken from abstracts or at second hand: the limit in tension should be at least the strength of the best whiskers, nanowires and sheets, and was 2.4 times that at the median of 31 axes. But it was over 10% below in 5, mostly fcc metals along [1 1 0], whose measurements are themselves doubtful. Over all, the order was right in 84% of the pairs whose measurements differ by over 30%."}], "members": [{"member": "-2 GPa", "note": "In r²SCAN the path becomes unstable at about 8.3% strain and 27.3 GPa, which is 94% of its highest stress, by a soft phonon at q = (0, 0.5, 0.5). Beyond that the crystal would leave this path. It may fail there, or turn into a less symmetric form that carries more, which wasn't followed.", "r2SCAN": 29.2, "PBEsol": 27.1, "RPBE": 24.9}, {"member": "0 GPa", "note": "In r²SCAN the path becomes unstable at about 8.4% strain and 28.1 GPa, which is 94% of its highest stress, by a soft phonon at q = (0, 0.5, 0.5). Beyond that the crystal would leave this path. It may fail there, or turn into a less symmetric form that carries more, which wasn't followed.", "r2SCAN": 29.8, "PBEsol": 27.7, "RPBE": 25.4}, {"member": "4 GPa", "note": "In r²SCAN the path becomes unstable at about 8.7% strain and 29.5 GPa, which is 95% of its highest stress, by a soft phonon at q = (0, 0.5, 0.5). Beyond that the crystal would leave this path. It may fail there, or turn into a less symmetric form that carries more, which wasn't followed.", "r2SCAN": 31.0, "PBEsol": 28.8, "RPBE": 26.6}, {"member": "8 GPa", "note": "In r²SCAN the path becomes unstable at about 8.9% strain and 30.8 GPa, which is 96% of its highest stress, by a soft phonon at q = (0, 0.5, 0.5). Beyond that the crystal would leave this path. It may fail there, or turn into a less symmetric form that carries more, which wasn't followed.", "r2SCAN": 32.1, "PBEsol": 29.9, "RPBE": 27.7}], "agreement": {"margin": 0.2, "all methods": {"on_each_member's_sign": {"agree": 4, "disagree": 0}, "on_each_pair's_order": {"agree": 6, "disagree": 0}}, "PBEsol against r2SCAN": {"on_each_member's_sign": {"agree": 4, "disagree": 0}, "on_each_pair's_order": {"agree": 6, "disagree": 0}, "mean_difference": -2.15, "mean_absolute_difference_as_percent_of_the_mean_size": 7.0, "mean_absolute_difference_in_changes_between_members_as_percent_of_their_mean_size": 4.0}, "RPBE against r2SCAN": {"on_each_member's_sign": {"agree": 4, "disagree": 0}, "on_each_pair's_order": {"agree": 6, "disagree": 0}, "mean_difference": -4.38, "mean_absolute_difference_as_percent_of_the_mean_size": 14.3, "mean_absolute_difference_in_changes_between_members_as_percent_of_their_mean_size": 3.0}}}, {"quantity": "the strain at the peak, in per cent", "methods_and_checks": [{"for": ["-2 GPa", "4 GPa", "8 GPa"], "about": "The ideal strength is the first peak of the true stress against the engineering strain, along a path that keeps the cell's periodicity and the symmetry that the load leaves. It is an upper bound for a crystal with no defects, and real ones usually fail far below it. Each functional followed its own path in VASP 6.6.1 (a patched build). Values of this sort haven't been checked against measurements."}, {"for": ["0 GPa"], "about": "The ideal strength is the first peak of the true stress against the engineering strain, along a path that keeps the cell's periodicity and the symmetry that the load leaves. It is an upper bound for a crystal with no defects, and real ones usually fail far below it. Each functional followed its own path in VASP 6.6.1 (a patched build). On the cases calculated so far, the main method missed its check against published measurements, most of them taken from abstracts or at second hand: the limit in tension should be at least the strength of the best whiskers, nanowires and sheets, and was 2.4 times that at the median of 31 axes. But it was over 10% below in 5, mostly fcc metals along [1 1 0], whose measurements are themselves doubtful. Over all, the order was right in 84% of the pairs whose measurements differ by over 30%."}], "members": [{"member": "-2 GPa", "note": "In r²SCAN the path becomes unstable at about 8.3% strain and 27.3 GPa, which is 94% of its highest stress, by a soft phonon at q = (0, 0.5, 0.5). Beyond that the crystal would leave this path. It may fail there, or turn into a less symmetric form that carries more, which wasn't followed.", "r2SCAN": 10.9, "PBEsol": 10.0, "RPBE": 10.0}, {"member": "0 GPa", "note": "In r²SCAN the path becomes unstable at about 8.4% strain and 28.1 GPa, which is 94% of its highest stress, by a soft phonon at q = (0, 0.5, 0.5). Beyond that the crystal would leave this path. It may fail there, or turn into a less symmetric form that carries more, which wasn't followed.", "r2SCAN": 10.9, "PBEsol": 10.0, "RPBE": 10.0}, {"member": "4 GPa", "note": "In r²SCAN the path becomes unstable at about 8.7% strain and 29.5 GPa, which is 95% of its highest stress, by a soft phonon at q = (0, 0.5, 0.5). Beyond that the crystal would leave this path. It may fail there, or turn into a less symmetric form that carries more, which wasn't followed.", "r2SCAN": 10.9, "PBEsol": 10.0, "RPBE": 10.0}, {"member": "8 GPa", "note": "In r²SCAN the path becomes unstable at about 8.9% strain and 30.8 GPa, which is 96% of its highest stress, by a soft phonon at q = (0, 0.5, 0.5). Beyond that the crystal would leave this path. It may fail there, or turn into a less symmetric form that carries more, which wasn't followed.", "r2SCAN": 10.9, "PBEsol": 10.0, "RPBE": 10.0}], "agreement": {"margin": 2.0, "all methods": {"on_each_member's_sign": {"agree": 4, "disagree": 0}, "on_each_pair's_order": {"agree": 0, "disagree": 0, "too_close_to_tell": 6}}, "PBEsol against r2SCAN": {"on_each_member's_sign": {"agree": 4, "disagree": 0}, "on_each_pair's_order": {"agree": 0, "disagree": 0, "too_close_to_tell": 6}, "mean_difference": -0.9, "mean_absolute_difference_as_percent_of_the_mean_size": 8.3, "mean_absolute_difference_in_changes_between_members_as_percent_of_their_mean_size": null}, "RPBE against r2SCAN": {"on_each_member's_sign": {"agree": 4, "disagree": 0}, "on_each_pair's_order": {"agree": 0, "disagree": 0, "too_close_to_tell": 6}, "mean_difference": -0.9, "mean_absolute_difference_as_percent_of_the_mean_size": 8.3, "mean_absolute_difference_in_changes_between_members_as_percent_of_their_mean_size": null}}}]}